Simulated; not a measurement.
{"formula": "Gd3BiSn4O14", "space_group": "R-3m", "property": "effective masses", "method": {"name": "r²SCAN without spin–orbit coupling or phonons, as the bare bands' conductivity masses, averaged over each edge's carriers at 300 K", "program": "The DFT code and BoltzTraP2 26.3.1", "known_error": "We have no test on magnets, whose masses depend strongly on the functional."}, "notes": ["A carrier's mass is the harmonic mean over directions.", "The distance to the next band is the least at one k-point, among the states within 0.1 eV of the edge.", "The masses are averaged over magnetic domains.", "A density-of-states mass is that of one band with both spins which would hold as many carriers.", "Spin–orbit coupling on its heavy atoms can change the masses markedly.", "The moments are held in their order, which a real crystal may have lost at 300 K. Another order, even of nearly the same energy, can halve or double a heavy mass.", "Coordinates of k are in the reciprocal axes of the conventional cell.", "The remaining notes are on the crystal's structure and ground state.", "r²SCAN can choose the wrong magnetic order, or give one to a crystal that really has none."], "caution": "The crystal's structure or ground state is in some doubt; see the notes after the results.", "structure": {"cell": {"a": 7.447, "c": 18.151}, "sites": [["Gd", "9d", 0.5, 0, 0.5], ["Bi", "3a", 0, 0, 0], ["Sn", "3b", 0, 0, 0.5], ["Sn", "9e", 0.5, 0, 0], ["O", "6c", 0, 0, 0.1278], ["O", "18h", 0.1382, 0.8618, 0.6959], ["O", "18h", 0.1398, 0.8602, 0.445]], "relaxed_in": "r²SCAN", "starting_structure": "a guess, made by putting other elements into another crystal's structure, and relaxing or resizing it with learned potentials"}, "values": {"electron_mass_mₑ": 0.56, "electron_masses_by_direction_mₑ": {"in the ab plane": 0.66, "along c": 0.42}, "electron_density_of_states_mass_mₑ": 0.41, "effective_density_of_conduction_states_at_300_K_per_cm3": 6.5e+18, "conduction_bottom_at": "Γ", "distance_to_the_next_conduction_band_of_its_spin_eV": 0.64, "distance_to_the_conduction_bottom_of_the_other_spin_eV": 0.03, "hole_mass_mₑ": 2.5, "hole_masses_by_direction_mₑ": {"in the ab plane": 4.5, "along c": 1.3}, "hole_density_of_states_mass_mₑ": 4.3, "effective_density_of_valence_states_at_300_K_per_cm3": 2.2e+20, "valence_top_at": "near k = (0.1, 0.34, 1.3)", "distance_to_the_next_valence_band_of_its_spin_eV": 0.1, "distance_to_the_valence_top_of_the_other_spin_eV": 0.05}, "ground_state": {"method": "r²SCAN", "program": "dft", "energy_above_hull_meV_per_atom": 4, "magnetic_order": "ferrimagnetic", "kind_of_order_is_decided_in_this_method": false}, "notes_on_the_results": {"notes": ["The remaining notes are on the crystal's structure and ground state.", "The magnetic order is undecided, since the lowest states are too close to rank with confidence.", "The gap depends on the order: in r²SCAN and on the same k-points, another state, with opposed spins and no net moment, has a gap that is 0.05 eV wider.", "Without spin–orbit coupling, a wide gap in r²SCAN of an oxide of Bi is typically within about 10% of the measured edge of absorption."]}, "run_times": {"this_property": ["r²SCAN single point with band energies, 7 runs (22 atoms, 128 k-points, spin-polarised): from 20 s (bands at 68 k-points) to 2.6 min (bands at 320 k-points) on 16 vCPUs, summing to 7.3 min.", "BoltzTraP2, band interpolation and Boltzmann transport (22 atoms, 10 bands, 604 irreducible k-points): 29 s on 4 vCPUs (Intel Xeon).", "Together these used 2.0 vCPU-hours."]}}